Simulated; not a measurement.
{"series": "Covers on the 1.12 nm (110) film of Mo (bcc)", "what_changes": "the element on its upper face, at 7.1 atoms per nm²", "about": "These values are gathered from the members' own records, and the series may have further members that aren't given here. A pair of members is compared in the methods that have both. The methods disagree on it if two put it in opposite orders, each by more than any stated margin, and it's otherwise too close to tell if one is within that margin. Signs are counted likewise. A percentage is null where the mean size is within the margin. Agreement between methods doesn't show that they're right.", "quantities": [{"quantity": "the change in the ballistic conductance along [1-1-1], in % of the bare film's", "methods_and_checks": ["Plane-wave DFT in VASP, for perfect, free-standing cuts through the crystal, relaxed in r²SCAN, and scaled to each other method's lattice. The cover has one atom in every 2 repeats of the bare film, or 7.1 per nm². It's perfectly ordered, so it changes the bands but scatters nothing. Its atoms lie 3.2 Å apart, in rows that are 4.5 Å apart and run at 55° to [1-1-1] and 0° to [001]. Sizes are nominal. The ballistic conductance counts the open channels at 300 K, and isn't a resistivity. It hasn't been checked against measurements."], "members": [{"member": "Cl", "note": "Cl atoms this close in their rows probably repel one another, so they bind more weakly than in a sparser cover, and their overlap may be much of the change in conductance.", "r²SCAN": -26.0, "PBEsol": -27.0, "RPBE": -27.0}, {"member": "F", "r²SCAN": -25.0, "PBEsol": -23.0, "RPBE": -24.0}, {"member": "H", "r²SCAN": -11.0, "PBEsol": -11.0, "RPBE": -11.0}, {"member": "N", "r²SCAN": -32.0, "PBEsol": -31.0, "RPBE": -31.0}], "agreement": {"margin": 3.0, "all methods": {"on_each_member's_sign": {"agree": 4, "disagree": 0}, "on_each_pair's_order": {"agree": 5, "disagree": 0, "too_close_to_tell": 1}}, "PBEsol against r²SCAN": {"on_each_member's_sign": {"agree": 4, "disagree": 0}, "on_each_pair's_order": {"agree": 5, "disagree": 0, "too_close_to_tell": 1}, "mean_difference": 0.5, "mean_absolute_difference_as_percent_of_the_mean_size": 4.3, "mean_absolute_difference_in_changes_between_members_as_percent_of_their_mean_size": 15.6}, "RPBE against r²SCAN": {"on_each_member's_sign": {"agree": 4, "disagree": 0}, "on_each_pair's_order": {"agree": 5, "disagree": 0, "too_close_to_tell": 1}, "mean_difference": 0.25, "mean_absolute_difference_as_percent_of_the_mean_size": 3.2, "mean_absolute_difference_in_changes_between_members_as_percent_of_their_mean_size": 10.9}}}, {"quantity": "the change in the ballistic conductance along [001], in % of the bare film's", "methods_and_checks": ["Plane-wave DFT in VASP, for perfect, free-standing cuts through the crystal, relaxed in r²SCAN, and scaled to each other method's lattice. The cover has one atom in every 2 repeats of the bare film, or 7.1 per nm². It's perfectly ordered, so it changes the bands but scatters nothing. Its atoms lie 3.2 Å apart, in rows that are 4.5 Å apart and run at 55° to [1-1-1] and 0° to [001]. Sizes are nominal. The ballistic conductance counts the open channels at 300 K, and isn't a resistivity. It hasn't been checked against measurements."], "members": [{"member": "Cl", "note": "Cl atoms this close in their rows probably repel one another, so they bind more weakly than in a sparser cover, and their overlap may be much of the change in conductance.", "r²SCAN": -35.0, "PBEsol": -34.0, "RPBE": -34.0}, {"member": "F", "r²SCAN": -27.0, "PBEsol": -22.0, "RPBE": -24.0}, {"member": "H", "r²SCAN": -18.0, "PBEsol": -14.0, "RPBE": -16.0}, {"member": "N", "r²SCAN": -40.0, "PBEsol": -40.0, "RPBE": -40.0}], "agreement": {"margin": 3.0, "all methods": {"on_each_member's_sign": {"agree": 4, "disagree": 0}, "on_each_pair's_order": {"agree": 6, "disagree": 0}}, "PBEsol against r²SCAN": {"on_each_member's_sign": {"agree": 4, "disagree": 0}, "on_each_pair's_order": {"agree": 6, "disagree": 0}, "mean_difference": 2.5, "mean_absolute_difference_as_percent_of_the_mean_size": 8.3, "mean_absolute_difference_in_changes_between_members_as_percent_of_their_mean_size": 24.3}, "RPBE against r²SCAN": {"on_each_member's_sign": {"agree": 4, "disagree": 0}, "on_each_pair's_order": {"agree": 6, "disagree": 0}, "mean_difference": 1.5, "mean_absolute_difference_as_percent_of_the_mean_size": 5.0, "mean_absolute_difference_in_changes_between_members_as_percent_of_their_mean_size": 13.5}}}]}